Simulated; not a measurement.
{"material": "P4₂/nmc ZrO₂(100) on I-42d CaGeN₂(100)", "family": "junctions of semiconductors and insulators", "design": {"substrate": "CaGeN2", "film": "ZrO2 P4_2/nmc", "fit": 1}, "method": "One abrupt interface between two stoichiometric slabs in vacuum, at 0 K, with the film strained to the substrate. Indices are on the axes of each space group's standard setting. Each crystal was relaxed beforehand in r²SCAN+rVV10 in VASP. The learned potential PET-MAD ranked its faces and endings, and with D3 chose the arrangement, and but for magnetic metals and some other magnets set the film's thinning and inner displacements and each slab's far face, which DFT holds as they are. r²SCAN+rVV10 in our DFT code (PAW, 480 eV, dipole correction) relaxed up to 6 Å on each side of the interface, and the same atoms of each slab alone, for up to three pairs of endings. The values are those of the pair with the highest work of separation less the cost of its two cuts, which is the potential's less what the bare slabs gain in DFT. Band edges are those of the unstrained bulk crystals in HSE06, plus any spin–orbit shift from r²SCAN in VASP, lined up by the atoms' potentials in each slab's middle, and followed to the interface along any field there.", "check_against_measurements": {"summary": "The valence offsets were compared with published measurements on 103 pairs, whatever face was measured, and the conduction offsets on 40, many of them derived from measured gaps. They were 0.91 and 0.93 eV off (root mean square). Half of the valence offsets were within 0.38 eV, but 19 missed by over 1 eV, and the worst by 3.9 eV. Sorted afterwards, those with a face that is said to be made neutral by a partly filled plane, or with a warning of a field, did no better than predicting no change, and those with a gap of over 6 eV were about 1.2 eV off. The work and the dipole are unchecked. About a fifth of the library was added after this comparison: most of its magnets, ordered alloys and semimetals, every crystal of over 24 atoms, and those with Pr, Nd or a noble gas.", "properties": {"valence offset": {"bar": "missed, with a mean error in a change of 0.92 eV, against a bar of 0.35 and 1.76 for predicting no change", "least_change_taken_as_resolved": "0.95 eV"}, "conduction offset": {"bar": "missed, with a mean error in a change of 0.70 eV, against a bar of 0.35 and 1.42 for predicting no change", "least_change_taken_as_resolved": "0.95 eV"}}}, "warnings": ["Nothing tests how far the two crystals would react in time, or whether this interface could be grown. Other faces, endings or oxygen contents can give very different values."], "caution": "Some of these results are doubtful; see the notes after them.", "substrate": {"formula": "CaGeN2", "space_group": "I-42d", "lattice_lengths_A": [5.435, 5.435, 7.067], "face": "(100)", "cells_in_the_ending": 1, "outer_planes_before_relaxing": "N, N at 0.4 Å, Ca₂Ge₂ at 1.4 Å, N at 2.3 Å (the cut goes through a plane of N₂, and leaves it partly filled, with N)", "on_the_relaxed_bare_face": "each element's outermost atom lies at a depth of 0.0 Å for N, 0.5 Å for Ca and 0.9 Å for Ge", "hse06_gap_eV": 4.01, "r2scan_rvv10_gap_without_spin_orbit_coupling_eV": 3.28, "spin_orbit_coupling_included": true, "bare_ionisation_energy_eV": 6.18, "bare_electron_affinity_eV": 2.17}, "film": {"formula": "ZrO2", "space_group": "P4_2/nmc", "lattice_lengths_A": [3.596, 3.596, 5.201], "face": "(100)", "cells_in_the_ending": 1, "outer_planes_before_relaxing": "ZrO₂, ZrO₂ at 1.8 Å", "on_the_relaxed_bare_face": "each element's outermost atom lies at a depth of 0.0 Å for O and 0.4 Å for Zr", "note": "The lattice lengths are the unstrained crystal's, and the bare levels the strained film's.", "hse06_gap_eV": 5.69, "r2scan_rvv10_gap_without_spin_orbit_coupling_eV": 4.58, "spin_orbit_coupling_included": true, "bare_ionisation_energy_eV": 7.52, "bare_electron_affinity_eV": 1.83}, "fit": "2 cells of ZrO₂(100) on 1 of CaGeN₂(100), with [001] along [010], in 38.4 Å² and 122 atoms; the film is strained by +4.5% and −1.7% in the plane and +0.5% along its normal", "values": {"valence_offset_eV": -1.89, "conduction_offset_eV": -0.21, "work_of_separation_J_per_m2": 2.13, "shortest_distance_across_A": 2.12, "interface_dipole_eV": -0.55, "alignment": "staggered (type II), with the lower conduction edge in ZrO₂ and the higher valence edge in CaGeN₂"}, "standard_errors": {}, "definitions": {"valence_offset_eV": "The film's valence edge less the substrate's.", "conduction_offset_eV": "The film's conduction edge less the substrate's.", "work_of_separation_J_per_m2": "The energy to part the interface into two relaxed slabs, with the film still strained.", "shortest_distance_across_A": "The shortest distance between an atom of the substrate and one of the film.", "interface_dipole_eV": "How far joining raises the film's levels against the substrate's, from where a common vacuum level puts them."}, "search": ["the learned potential PET-MAD, with D3's dispersion, relaxed 32 placings of 2 pairs of endings, and has a work of separation of 2.15 J/m² for this one", "CaGeN₂ ends, before relaxing and in one cell of its face, in N, N at 0.4 Å, Ca₂Ge₂ at 1.4 Å, N at 2.3 Å (the cut goes through a plane of N₂, and leaves it partly filled, with N)", "ZrO₂ ends, before relaxing and in one cell of its face, in ZrO₂, ZrO₂ at 1.8 Å"], "other_endings": ["in the same DFT with CaGeN₂ ending in N, N at 0.4 Å, Ca₂Ge₂ at 1.8 Å, N at 2.7 Å (the cut goes through a plane of N₂, and leaves it partly filled, with N), which ranks 0.88 J/m² behind: valence offset −2.08 eV, conduction offset −0.39 eV, dipole −0.79 eV and work of separation 1.38 J/m², with a bare ionisation energy of 6.24 eV for CaGeN₂ and O–N nearest across (its joined cell's furthest atom, of N, moved 2.69 Å; less sure, for states deep in a bare slab's gap, a rearranged joined cell and a rearranged bare slab)"], "bonding": "shortest distance across 2.12 Å (Zr–N, the film's atom first); contacts within 1.17 times their covalent radii and 0.7 Å of both atoms' shortest: Zr–N 5.2 per nm² at 2.12–2.23 Å, O–Ca 10.4 per nm² at 2.30–2.55 Å", "structure": {"cell_A": [[5.435, 0.0, 0.0], [0.0, 7.067, 0.0], [0.0, 0.0, 51.84]], "symbols": "N N Ca Ca Ge Ge N N N N Ca Ca Ge Ge N N N N Ca Ca Ge Ge N N N N Ca Ca Ge Ge N N N N Ca Ca Ge Ge N N N N Ca Ca Ge Ge N N N N Ca Ca Ge Ge N N Zr O O Zr O O Zr O O Zr O O Zr O O Zr O O Zr O O Zr O O Zr O O Zr O O Zr O O Zr O O Zr O O Zr O O Zr O O Zr O O Zr O O Zr O O Zr O O Zr O O Zr O O Zr O O", "substrate_atoms": 56, "positions_from_the_learned_potential_A": [[3.27, 0.06, 6.77], [1.67, 2.83, 6.79], [5.42, 0.14, 7.57], [2.94, 5.05, 7.51], [0.42, 3.28, 7.95], [2.79, 1.56, 7.61], [4.25, 2.61, 8.43], [0.99, 4.64, 8.99], [1.84, 1.24, 9.23], [4.08, 6.22, 9.48], [2.7, 3.45, 10.34], [5.4, 1.64, 10.51], [2.69, 0.03, 10.4], [5.4, 5.35, 10.42], [1.32, 6.24, 11.33], [3.62, 0.81, 11.83], [4.5, 4.35, 11.72], [1.36, 2.65, 12.2], [0.0, 0.0, 13.13], [2.72, 5.3, 13.13], [0.0, 3.53, 13.13], [2.72, 1.77, 13.13], [4.08, 2.65, 14.06], [0.93, 4.42, 14.49], [1.79, 0.88, 14.49], [4.08, 6.18, 14.92], [2.72, 3.53, 15.84], [0.0, 1.77, 15.84], [2.72, 0.0, 15.84], [0.0, 5.3, 15.84], [1.36, 6.18, 16.77], [3.65, 0.88, 17.2], [4.51, 4.42, 17.2], [1.36, 2.65, 17.63], [0.0, 0.0, 18.56], [2.72, 5.3, 18.56], [0.0, 3.53, 18.56], [2.72, 1.77, 18.56], [4.08, 2.65, 19.49], [0.94, 4.41, 19.93], [1.79, 0.74, 19.8], [4.19, 6.3, 20.47], [2.81, 3.58, 21.24], [0.0, 1.43, 21.42], [2.71, 0.05, 21.25], [0.09, 5.32, 21.32], [1.47, 6.13, 22.22], [3.24, 1.51, 22.29], [4.53, 4.49, 22.66], [0.73, 2.05, 23.75], [0.0, 0.35, 25.35], [2.46, 5.18, 24.16], [4.9, 3.27, 23.89], [2.55, 1.57, 23.98], [3.36, 3.07, 24.81], [2.89, 0.12, 24.96], [2.51, 3.4, 44.68], [1.35, 5.17, 45.07], [3.86, 5.17, 44.99], [5.29, 5.17, 43.5], [1.04, 3.4, 43.24], [3.84, 3.4, 43.14], [3.14, 3.4, 41.19], [2.16, 5.17, 41.22], [4.86, 5.17, 41.38], [0.48, 5.17, 39.53], [1.52, 3.4, 39.53], [4.23, 3.4, 39.53], [3.23, 3.4, 37.72], [2.19, 5.16, 37.72], [4.91, 5.16, 37.72], [0.48, 5.17, 35.91], [1.52, 3.4, 35.91], [4.23, 3.4, 35.91], [3.23, 3.4, 34.11], [2.19, 5.16, 34.11], [4.91, 5.16, 34.11], [0.48, 5.17, 32.3], [1.52, 3.4, 32.3], [4.23, 3.4, 32.3], [3.19, 3.42, 30.57], [2.17, 5.16, 30.59], [4.9, 5.1, 30.49], [0.12, 5.16, 28.46], [1.24, 3.41, 28.55], [3.99, 3.53, 28.62], [2.82, 3.2, 27.0], [1.92, 5.03, 26.57], [4.62, 5.58, 26.69], [2.51, 6.94, 44.68], [1.35, 1.63, 45.07], [3.86, 1.64, 44.99], [5.29, 1.63, 43.5], [1.04, 6.93, 43.24], [3.84, 6.93, 43.14], [3.14, 6.93, 41.19], [2.16, 1.63, 41.22], [4.86, 1.63, 41.38], [0.48, 1.63, 39.53], [1.52, 6.93, 39.53], [4.23, 6.94, 39.53], [3.23, 6.93, 37.72], [2.19, 1.63, 37.72], [4.91, 1.62, 37.72], [0.48, 1.63, 35.91], [1.52, 6.93, 35.91], [4.23, 6.94, 35.91], [3.23, 6.93, 34.11], [2.19, 1.63, 34.11], [4.91, 1.62, 34.11], [0.48, 1.63, 32.3], [1.52, 6.93, 32.3], [4.23, 6.94, 32.3], [3.14, 6.92, 30.6], [2.14, 1.64, 30.46], [4.86, 1.7, 30.49], [0.21, 1.59, 28.58], [1.32, 6.84, 28.59], [4.08, 6.88, 28.81], [2.89, 6.84, 27.05], [1.63, 1.56, 26.87], [4.35, 1.54, 26.99]], "relaxed_positions_A": [[3.27, 0.06, 6.77], [1.67, 2.83, 6.79], [5.42, 0.14, 7.57], [2.94, 5.05, 7.51], [0.42, 3.28, 7.95], [2.79, 1.56, 7.61], [4.25, 2.61, 8.43], [0.99, 4.64, 8.99], [1.84, 1.24, 9.23], [4.08, 6.22, 9.48], [2.7, 3.45, 10.34], [5.4, 1.64, 10.51], [2.69, 0.03, 10.4], [5.4, 5.35, 10.42], [1.32, 6.24, 11.33], [3.62, 0.81, 11.83], [4.5, 4.35, 11.72], [1.36, 2.65, 12.2], [0.0, 0.0, 13.13], [2.72, 5.3, 13.13], [0.0, 3.53, 13.13], [2.72, 1.77, 13.13], [4.08, 2.65, 14.06], [0.93, 4.42, 14.49], [1.79, 0.88, 14.49], [4.08, 6.18, 14.92], [2.72, 3.53, 15.84], [0.0, 1.77, 15.84], [2.72, 0.0, 15.84], [0.0, 5.3, 15.84], [1.36, 6.18, 16.77], [3.65, 0.88, 17.2], [4.51, 4.42, 17.2], [1.36, 2.65, 17.63], [0.0, 0.0, 18.56], [2.72, 5.3, 18.56], [0.0, 3.53, 18.56], [2.72, 1.77, 18.56], [4.08, 2.65, 19.49], [0.94, 4.4, 19.94], [1.79, 0.74, 19.81], [4.19, 6.3, 20.46], [2.83, 3.58, 21.24], [0.01, 1.43, 21.41], [2.71, 0.06, 21.25], [0.1, 5.32, 21.32], [1.47, 6.15, 22.22], [3.25, 1.51, 22.3], [4.53, 4.51, 22.68], [0.73, 2.05, 23.75], [-0.03, 0.36, 25.34], [2.47, 5.18, 24.15], [4.89, 3.26, 23.88], [2.54, 1.57, 23.99], [3.35, 3.06, 24.83], [2.89, 0.12, 24.97], [2.48, 3.39, 44.69], [1.33, 5.16, 45.07], [3.84, 5.16, 45.0], [5.26, 5.16, 43.5], [1.01, 3.39, 43.24], [3.81, 3.39, 43.15], [3.11, 3.39, 41.2], [2.13, 5.16, 41.22], [4.83, 5.16, 41.38], [0.46, 5.16, 39.53], [1.49, 3.39, 39.53], [4.21, 3.39, 39.53], [3.2, 3.39, 37.73], [2.16, 5.15, 37.73], [4.88, 5.15, 37.73], [0.46, 5.16, 35.92], [1.49, 3.39, 35.92], [4.21, 3.39, 35.92], [3.2, 3.39, 34.12], [2.16, 5.15, 34.11], [4.88, 5.15, 34.11], [0.46, 5.16, 32.31], [1.49, 3.39, 32.31], [4.21, 3.39, 32.31], [3.17, 3.41, 30.56], [2.17, 5.15, 30.6], [4.89, 5.09, 30.49], [0.12, 5.16, 28.46], [1.26, 3.4, 28.58], [4.01, 3.52, 28.62], [2.82, 3.18, 26.99], [1.92, 5.02, 26.6], [4.63, 5.58, 26.68], [2.48, 6.93, 44.69], [1.33, 1.63, 45.07], [3.84, 1.63, 45.0], [5.26, 1.62, 43.5], [1.01, 6.92, 43.24], [3.81, 6.93, 43.15], [3.11, 6.93, 41.2], [2.13, 1.63, 41.22], [4.83, 1.63, 41.38], [0.46, 1.62, 39.53], [1.49, 6.93, 39.53], [4.21, 6.93, 39.53], [3.2, 6.92, 37.73], [2.16, 1.62, 37.73], [4.88, 1.62, 37.73], [0.46, 1.62, 35.92], [1.49, 6.93, 35.92], [4.21, 6.93, 35.92], [3.2, 6.92, 34.12], [2.16, 1.62, 34.11], [4.88, 1.62, 34.11], [0.46, 1.62, 32.31], [1.49, 6.93, 32.31], [4.21, 6.93, 32.31], [3.13, 6.92, 30.59], [2.13, 1.63, 30.47], [4.85, 1.69, 30.5], [0.21, 1.59, 28.59], [1.31, 6.84, 28.62], [4.07, 6.85, 28.81], [2.88, 6.84, 27.06], [1.63, 1.55, 26.87], [4.34, 1.53, 27.01]], "largest_force_eV_per_A": 0.011}, "notes_on_the_results": {"warnings": ["Alone, the slab of CaGeN₂ has states deep in its gap, as a face that isn't fully reconstructed does. Its bare levels, the dipole and the work may therefore be far from a real surface's, and so may the line-up where the crystals hardly bond.", "The joined cell has rearranged, moving an atom of N in CaGeN₂ by 1.4 Å, and another search could end elsewhere."]}, "run_times": ["structure search with the learned potential PET-MAD and D3 (122 atoms): 532 s on 16 vCPUs (Intel Xeon).", "r²SCAN+rVV10 potentials and edges of a bulk crystal in our DFT code, 2 runs (6 to 8 atoms): 4 to 5 s each on 16 vCPUs (AMD EPYC).", "HSE06 band edges of a bulk crystal in our DFT code, 2 runs (6 to 8 atoms): 6 to 9 s each on 16 vCPUs (AMD EPYC, Intel Xeon).", "r²SCAN+rVV10 relaxation of a slab in our DFT code, 5 runs (56 to 122 atoms): 41 to 225 s each on 16 vCPUs (AMD EPYC).", "r²SCAN+rVV10 single point of a slab in our DFT code, 5 runs (56 to 122 atoms): 26 to 157 s each on 16 vCPUs (AMD EPYC)."]}